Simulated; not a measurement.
{"material": "Pm-3n Nb₃Pt(110) on Fm-3m PbSe(110)", "family": "metals on semiconductors and insulators", "design": {"substrate": "PbSe", "film": "Nb3Pt", "fit": 1}, "method": "One abrupt interface between two stoichiometric slabs in vacuum, at 0 K, with the film strained to the substrate. Indices are on the axes of each space group's standard setting. Each crystal was relaxed beforehand in r²SCAN+rVV10 in VASP. The learned potential PET-MAD ranked its faces and endings, and with D3 chose the arrangement, and but for magnetic metals and some other magnets set the film's thinning and inner displacements and each slab's far face, which DFT holds as they are. r²SCAN+rVV10 in our DFT code (PAW, 480 eV, dipole correction) relaxed up to 6 Å on each side of the interface, and the same atoms of each slab alone, for up to three pairs of endings. The values are those of the pair with the highest work of separation less the cost of its two cuts, which is the potential's less what the bare slabs gain in DFT. Band edges are those of the unstrained bulk crystals in HSE06, plus any spin–orbit shift, lined up by the atoms' potentials in each slab's middle, and followed to the interface along any field there. The spin–orbit shifts of PbSe are HSE06's own, on that build. They're how far the whole zone's edges move, against the mean potential, when the coupling is turned on.", "check_against_measurements": {"summary": "The barriers were compared with published measurements on 249 pairs, whatever face was measured and with a pair's two barriers related by its measured gap, and were 0.45 eV off for electrons and 0.53 for holes (root mean square), with the largest misses on wide gaps. Their differences between two substrates under one metal beat predicting none, though for electrons only narrowly without the gaps of over 5 eV, but those between two metals on one substrate didn't: they were 0.44 eV off against 0.38, though 70% of those measured at 0.2 eV or more had the right sign. The works were compared with those of 62 pairs, mostly from liquid drops on ceramics or glass and then raised by 28% (the median by which the solid metals' calculated surface energies exceed their liquids' measured surface tensions), and were 0.76 J/m² too high on average, most of all on nitrides, SiC and diamond, and their differences were worse than predicting none (1.04 against 0.54 J/m²). The dipole is unchecked. Where two metals' barriers were calculated to differ by 0.65 eV or more, the measured difference was typically a third of that, so a ranking of metals is the calculation's, and may not hold in real contacts. The 25 electron barriers that were calculated at 0.6 eV or less, with 1.5 eV or more for holes, were 0.5 eV too low on average. About a fifth of the library was added after this comparison: most of its magnets, ordered alloys and semimetals, every crystal of over 24 atoms, and those with Pr, Nd or a noble gas. Eleven electron barriers with those metals, seven of them Cr's, were then 0.77 eV off, or 0.43 without Cr on BN, which was 2.2 eV too low. Three more were stopped unfinished.", "properties": {"electron barrier": {"bar": "missed, with an error in a change of substrate of 0.63 eV, against a bar of 0.40 and 1.31 for predicting no change", "least_change_taken_as_resolved": "0.65 eV"}, "hole barrier": {"bar": "missed, with an error in a change of substrate of 0.80 eV, against a bar of 0.40 and 1.71 for predicting no change", "least_change_taken_as_resolved": "0.8 eV"}}, "failed": {"a barrier's change between two metals on one substrate": "an error of 0.44 eV, against a bar of 0.40 and 0.38 for predicting no change", "work of separation": "an error in a change of 1.04 J/m², against a bar of 0.45 and 0.54 for predicting no change"}}, "known_limit": "Against measurements of liquid metals on crystals with a gap, this method's works of separation did worse than predicting no change. They are those of ideal, clean faces, and can be many times the measured ones, above all on diamond, SiC and nitrides. Our DFT code often warns that a k-mesh, which is shifted off Γ, lacks the crystal's symmetry. For 107 bulk crystals with that warning, the HSE06 gaps were within 0.1 eV of VASP's. Its effect on the slabs is untested.", "warnings": ["Nothing tests how far the two crystals would react in time, or whether this interface could be grown. Other faces, endings or oxygen contents can give very different values."], "caution": "Some of these results are doubtful; see the notes after them.", "substrate": {"formula": "PbSe", "space_group": "Fm-3m", "lattice_lengths_A": [6.145, 6.145, 6.145], "face": "(110)", "cells_in_the_ending": 1, "outer_planes_before_relaxing": "PbSe, PbSe at 2.2 Å", "on_the_relaxed_bare_face": "each element's outermost atom lies at a depth of 0.0 Å for Se and 0.0 Å for Pb", "hse06_gap_eV": 0.15, "r2scan_rvv10_gap_without_spin_orbit_coupling_eV": 0.57, "spin_orbit_coupling_included": true, "bare_ionisation_energy_eV": 4.63, "bare_electron_affinity_eV": 4.47}, "film": {"formula": "Nb3Pt", "space_group": "Pm-3n", "lattice_lengths_A": [5.159, 5.159, 5.159], "face": "(110)", "cells_in_the_ending": 1, "outer_planes_before_relaxing": "Nb₂, Nb₂ at 0.9 Å, Pt₂ at 1.8 Å, Nb₂ at 2.7 Å", "on_the_relaxed_bare_face": "each element's outermost atom lies at a depth of 0.0 Å for Nb and 1.3 Å for Pt", "note": "The lattice lengths are the unstrained crystal's, and the bare levels the strained film's.", "bare_work_function_eV": 4.04}, "fit": "2 cells of Nb₃Pt(110) on 3 of PbSe(110), with [1-10] along [1-1-2], in 80.1 Å² and 130 atoms; the film is strained by +3.1% and +3.1% in the plane and −3.4% along its normal", "values": {"electron_barrier_eV": null, "hole_barrier_eV": null, "work_of_separation_J_per_m2": 2.56, "shortest_distance_across_A": 2.57, "interface_dipole_eV": null}, "standard_errors": {"electron_barrier_eV": null, "hole_barrier_eV": null, "interface_dipole_eV": null}, "definitions": {"electron_barrier_eV": "The substrate's conduction edge less the Fermi level.", "hole_barrier_eV": "The Fermi level less the substrate's valence edge.", "work_of_separation_J_per_m2": "The energy to part the interface into two relaxed slabs, with the film still strained.", "shortest_distance_across_A": "The shortest distance between an atom of the substrate and one of the film.", "interface_dipole_eV": "How far joining raises the film's levels against the substrate's, from where a common vacuum level puts them.", "standard_errors": "Rough allowances for tied endings, a field in a slab, charge in r²SCAN's bands or a semimetal's gap on the k-mesh. They aren't statistical, and leave out the method's own error."}, "search": ["the learned potential PET-MAD, with D3's dispersion, relaxed 30 placings of 3 pairs of endings, and has a work of separation of 2.64 J/m² for this one", "PbSe ends, before relaxing and in one cell of its face, in PbSe, PbSe at 2.2 Å", "Nb₃Pt ends, before relaxing and in one cell of its face, in Nb₂, Nb₂ at 0.9 Å, Pt₂ at 1.8 Å, Nb₂ at 2.7 Å"], "other_endings": null, "bonding": "shortest distance across 2.57 Å (Nb–Se, the film's atom first); contacts within 1.17 times their covalent radii and 0.7 Å of both atoms' shortest: Nb–Se 12.5 per nm² at 2.57–3.08 Å, Pt–Se 1.2 per nm² at 2.66 Å, Nb–Pb 16.2 per nm² at 2.87–3.34 Å, Pt–Pb 3.7 per nm² at 2.98–3.03 Å", "structure": {"cell_A": [[4.345, 6.145, 0.0], [-8.69, 6.145, 0.0], [0.0, 0.0, 50.4]], "symbols": "Pb Se Pb Se Pb Se Pb Se Pb Se Pb Se Pb Se Pb Se Pb Se Pb Se Pb Se Pb Se Pb Se Pb Se Pb Se Pb Se Pb Se Pb Se Pb Se Pb Se Pb Se Pb Se Pb Se Pb Se Pb Se Pb Se Pb Se Pb Se Pb Se Pb Se Pb Se Pb Se Pb Se Nb Nb Pt Pt Nb Nb Nb Nb Nb Nb Pt Pt Nb Nb Nb Nb Nb Nb Pt Pt Nb Nb Nb Nb Nb Nb Pt Pt Nb Nb Nb Nb Nb Nb Pt Pt Nb Nb Nb Nb Nb Nb Pt Pt Nb Nb Nb Nb Nb Nb Pt Pt Nb Nb Nb Nb Nb Nb Pt Pt Nb Nb Nb Nb", "substrate_atoms": 66, "positions_from_the_learned_potential_A": [[-4.34, 6.34, 7.04], [-4.35, 9.13, 7.0], [-2.18, 9.23, 8.95], [-2.17, 6.14, 8.97], [-4.34, 6.17, 11.35], [-4.34, 9.18, 11.36], [-2.17, 9.22, 13.44], [-2.17, 6.14, 13.44], [-4.35, 6.14, 15.61], [-4.35, 9.22, 15.61], [-2.17, 9.22, 17.78], [-2.17, 6.14, 17.78], [-4.35, 6.14, 19.95], [-4.35, 9.22, 19.95], [-2.17, 9.22, 22.13], [-2.17, 6.14, 22.13], [-4.43, 6.18, 24.49], [-4.41, 9.23, 24.42], [-2.14, 9.12, 26.27], [-2.16, 6.22, 26.42], [-2.3, 6.1, 29.36], [-5.94, 8.63, 29.8], [0.0, 0.2, 7.04], [-0.0, 2.99, 7.0], [2.17, 3.08, 8.95], [-6.52, 6.14, 8.97], [0.0, 0.03, 11.35], [0.0, 3.04, 11.36], [2.17, 3.07, 13.44], [-6.52, 6.14, 13.44], [0.0, 0.0, 15.61], [0.0, 3.07, 15.61], [2.17, 3.07, 17.78], [-6.52, 6.14, 17.78], [0.0, 0.0, 19.95], [0.0, 3.07, 19.95], [2.17, 3.07, 22.13], [-6.52, 6.14, 22.13], [-8.64, 6.16, 24.54], [0.06, 3.07, 24.44], [-6.55, 9.09, 26.54], [-6.52, 6.2, 26.6], [-2.94, 9.81, 29.29], [-0.29, 3.51, 28.79], [0.0, 6.34, 7.04], [-0.0, 9.13, 7.0], [-2.18, 3.08, 8.95], [2.17, 6.14, 8.97], [0.0, 6.17, 11.35], [0.0, 9.18, 11.36], [-2.17, 3.07, 13.44], [2.17, 6.14, 13.44], [0.0, 6.14, 15.61], [-4.35, 3.07, 15.61], [-2.17, 3.07, 17.78], [2.17, 6.14, 17.78], [0.0, 6.14, 19.95], [-4.35, 3.07, 19.95], [-2.17, 3.07, 22.13], [2.17, 6.14, 22.13], [0.03, 6.14, 24.41], [-4.32, 3.09, 24.28], [-2.2, 3.04, 26.38], [2.15, 6.23, 26.47], [1.98, 6.36, 29.41], [0.03, 8.97, 28.77], [-5.6, 9.67, 43.4], [-3.04, 8.68, 43.39], [-4.57, 6.84, 42.51], [-4.38, 11.72, 42.5], [-7.17, 7.8, 41.96], [-6.15, 4.64, 41.96], [-4.51, 9.28, 40.85], [2.03, 4.7, 40.85], [-8.25, 6.29, 40.05], [-5.09, 6.15, 40.05], [-2.31, 10.08, 39.2], [-6.68, 8.51, 39.2], [-5.04, 10.84, 38.3], [-3.96, 7.76, 38.3], [-6.68, 6.23, 37.42], [-0.16, 1.61, 37.42], [-6.13, 9.3, 36.53], [-2.87, 9.3, 36.53], [-4.5, 6.99, 35.66], [-4.5, 11.6, 35.65], [-7.23, 7.75, 34.79], [-6.13, 4.68, 34.77], [-4.49, 9.3, 33.9], [2.02, 4.71, 33.89], [-8.28, 6.18, 33.02], [-5.06, 6.26, 33.04], [-2.34, 9.98, 32.19], [-6.73, 8.61, 32.28], [-5.12, 10.81, 31.27], [-3.93, 7.79, 31.28], [-6.63, 6.2, 30.6], [-0.06, 1.65, 30.56], [-1.25, 6.59, 43.4], [1.31, 5.61, 43.39], [-0.23, 3.77, 42.51], [-0.04, 8.65, 42.5], [-2.83, 4.73, 41.96], [-1.81, 1.56, 41.96], [-0.16, 6.2, 40.85], [-2.31, 7.77, 40.85], [-3.9, 3.22, 40.05], [-0.74, 3.07, 40.05], [2.03, 7.01, 39.2], [-2.34, 5.44, 39.2], [-0.7, 7.76, 38.3], [0.38, 4.69, 38.3], [-2.33, 3.15, 37.42], [-4.51, 4.69, 37.42], [-1.79, 6.22, 36.53], [1.48, 6.23, 36.53], [-0.16, 3.92, 35.66], [-0.16, 8.53, 35.65], [-2.89, 4.66, 34.8], [-1.77, 1.65, 34.79], [-0.15, 6.22, 33.87], [-2.31, 7.75, 33.9], [-3.98, 3.12, 33.0], [-0.71, 3.19, 33.0], [2.04, 6.99, 32.27], [-2.33, 5.48, 32.26], [-0.61, 7.7, 31.06], [0.25, 4.8, 31.09], [-2.31, 3.12, 30.49], [-4.54, 4.66, 30.6]], "relaxed_positions_A": [[-4.34, 6.34, 7.04], [-4.35, 9.13, 7.0], [-2.18, 9.23, 8.95], [-2.17, 6.14, 8.97], [-4.34, 6.17, 11.35], [-4.34, 9.18, 11.36], [-2.17, 9.22, 13.44], [-2.17, 6.14, 13.44], [-4.35, 6.14, 15.61], [-4.35, 9.22, 15.61], [-2.17, 9.22, 17.78], [-2.17, 6.14, 17.78], [-4.35, 6.14, 19.95], [-4.35, 9.22, 19.95], [-2.17, 9.22, 22.13], [-2.17, 6.14, 22.13], [-4.42, 6.14, 24.45], [-4.41, 9.22, 24.4], [-2.17, 9.1, 26.28], [-2.16, 6.18, 26.44], [-2.34, 6.12, 29.36], [-5.9, 8.58, 29.8], [0.0, 0.2, 7.04], [-0.0, 2.99, 7.0], [2.17, 3.08, 8.95], [-6.52, 6.14, 8.97], [0.0, 0.03, 11.35], [0.0, 3.04, 11.36], [2.17, 3.07, 13.44], [-6.52, 6.14, 13.44], [0.0, 0.0, 15.61], [0.0, 3.07, 15.61], [2.17, 3.07, 17.78], [-6.52, 6.14, 17.78], [0.0, 0.0, 19.95], [0.0, 3.07, 19.95], [2.17, 3.07, 22.13], [-6.52, 6.14, 22.13], [-8.62, 6.14, 24.48], [0.06, 3.07, 24.43], [-6.52, 9.09, 26.48], [-6.52, 6.18, 26.51], [-3.01, 9.97, 29.26], [-0.28, 3.48, 28.8], [0.0, 6.34, 7.04], [-0.0, 9.13, 7.0], [-2.18, 3.08, 8.95], [2.17, 6.14, 8.97], [0.0, 6.17, 11.35], [0.0, 9.18, 11.36], [-2.17, 3.07, 13.44], [2.17, 6.14, 13.44], [0.0, 6.14, 15.61], [-4.35, 3.07, 15.61], [-2.17, 3.07, 17.78], [2.17, 6.14, 17.78], [0.0, 6.14, 19.95], [-4.35, 3.07, 19.95], [-2.17, 3.07, 22.13], [2.17, 6.14, 22.13], [0.03, 6.12, 24.38], [-4.31, 3.08, 24.29], [-2.19, 3.0, 26.33], [2.15, 6.18, 26.44], [2.01, 6.31, 29.38], [0.03, 8.92, 28.8], [-5.6, 9.65, 43.46], [-3.04, 8.67, 43.46], [-4.57, 6.83, 42.57], [-4.38, 11.71, 42.57], [-7.17, 7.79, 42.03], [-6.15, 4.62, 42.02], [-4.51, 9.26, 40.91], [2.03, 4.68, 40.91], [-8.25, 6.28, 40.12], [-5.09, 6.13, 40.11], [-2.31, 10.07, 39.26], [-6.68, 8.49, 39.26], [-5.04, 10.82, 38.37], [-3.96, 7.75, 38.36], [-6.68, 6.21, 37.48], [-0.16, 1.6, 37.48], [-6.13, 9.28, 36.6], [-2.87, 9.29, 36.6], [-4.5, 6.98, 35.72], [-4.5, 11.59, 35.72], [-7.25, 7.73, 34.84], [-6.12, 4.68, 34.83], [-4.48, 9.27, 33.95], [2.04, 4.73, 33.93], [-8.26, 6.13, 33.0], [-5.07, 6.28, 33.02], [-2.31, 9.92, 32.21], [-6.77, 8.65, 32.32], [-5.17, 10.77, 31.31], [-3.86, 7.8, 31.31], [-6.6, 6.22, 30.66], [-0.09, 1.62, 30.57], [-1.25, 6.58, 43.46], [1.3, 5.59, 43.46], [-0.23, 3.76, 42.57], [-0.04, 8.63, 42.57], [-2.83, 4.72, 42.03], [-1.81, 1.55, 42.02], [-0.16, 6.19, 40.91], [-2.31, 7.75, 40.91], [-3.9, 3.21, 40.12], [-0.75, 3.06, 40.11], [2.03, 7.0, 39.26], [-2.34, 5.42, 39.26], [-0.7, 7.75, 38.37], [0.38, 4.68, 38.36], [-2.33, 3.14, 37.48], [-4.51, 4.67, 37.48], [-1.79, 6.21, 36.6], [1.47, 6.22, 36.6], [-0.16, 3.91, 35.72], [-0.16, 8.51, 35.72], [-2.89, 4.63, 34.85], [-1.77, 1.64, 34.85], [-0.15, 6.22, 33.92], [-2.33, 7.71, 33.97], [-3.99, 3.1, 33.0], [-0.7, 3.2, 33.0], [2.04, 7.0, 32.28], [-2.36, 5.44, 32.3], [-0.59, 7.65, 31.07], [0.21, 4.82, 31.08], [-2.29, 3.13, 30.48], [-4.54, 4.62, 30.61]], "largest_force_eV_per_A": 0.042}, "notes_on_the_results": {"warnings": ["Spin–orbit coupling may close or invert PbSe's gap, so its edges may be out by a few tenths of an eV.", "The joined cell has rearranged, moving an atom of Pb in PbSe by 2.7 Å, and another search could end elsewhere.", "The comparison with measurements had no search of the whole zone, and took every spin–orbit shift from r²SCAN, so it doesn't test how the edges of PbSe are found here."], "why_null": "Values of electron_barrier_eV, hole_barrier_eV, interface_dipole_eV and other_endings that aren't known to be sound are left out."}, "run_times": ["structure search with the learned potential PET-MAD and D3 (130 atoms): 344 s on 16 vCPUs (AMD EPYC).", "r²SCAN+rVV10 potentials and edges of a bulk crystal in our DFT code (2 atoms): 4 s on 16 vCPUs (AMD EPYC).", "HSE06 band edges of a bulk crystal in our DFT code (2 atoms): 6 s on 16 vCPUs (AMD EPYC).", "r²SCAN+rVV10 relaxation of a slab in our DFT code, 7 runs (64 to 130 atoms): 42 to 823 s each on 16 vCPUs (AMD EPYC, Intel Xeon).", "r²SCAN+rVV10 single point of a slab in our DFT code, 3 runs (130 atoms): 198 to 297 s each on 60 vCPUs (AMD EPYC, Intel Xeon).", "r²SCAN+rVV10 single point of a slab in our DFT code, 4 runs (64 to 66 atoms): 51 to 121 s each on 16 vCPUs (AMD EPYC).", "HSE06 band edges of PbSe, at listed points and over the zone, in our DFT code (2 atoms): 9 s on 16 vCPUs (Intel Xeon).", "HSE06 band edges of PbSe over the zone, without and with spin–orbit coupling, each started from r²SCAN, in our DFT code (2 atoms): 41 s on 16 vCPUs (Intel Xeon)."]}